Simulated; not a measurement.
{"formula": "Cu2CdSnS4", "space_group": "Pmn2_1", "property": "Bader charges", "method": {"name": "r²SCAN, with Bader's analysis of the density", "program": "our DFT code", "known_error": "In our tests on over 100 crystals, our DFT code's and VASP's mean charges of an element differed by 0.01 e in the median, and by about 0.3 e at most, in perchlorates, where our DFT code's match a calculation with all the electrons."}, "notes": ["A Bader charge is not an oxidation state: in a salt it's usually smaller, and in an alloy it also counts how the atoms share the space.", "Our own script averages the atoms' charges, and gives any maximum of the density on a bond between two like atoms of a non-metal or metalloid to those atoms.", "The values leave out spin–orbit coupling.", "The remaining notes are on the crystal's structure and ground state.", "r²SCAN puts Cu's and Ag's filled d levels too high, so such a compound's gap is typically 0.6 to 1.1 eV too narrow, and can close."], "structure": {"cell": {"a": 7.853, "b": 6.719, "c": 6.43}, "sites": [["Cu", "4b", 0.2504, 0.1677, 0], ["Cd", "2a", 0, 0.3335, 0.5015], ["Sn", "2a", 0, 0.6737, 0.9994], ["S", "2a", 0, 0.3235, 0.8981], ["S", "2a", 0, 0.6951, 0.3787], ["S", "4b", 0.257, 0.1477, 0.3573]], "relaxed_in": "r²SCAN", "starting_structure": "a guess, made by putting other elements into a known structure and scaling its cell"}, "values": {"mean_charges_e": {"Cu": 0.54, "Cd": 0.93, "Sn": 1.52, "S": -0.88}, "mean_basin_volumes_Å3": {"Cu": 14.2, "Cd": 19.8, "Sn": 18.9, "S": 25.6}}, "ground_state": {"method": "r²SCAN", "program": "our DFT code", "energy_above_hull_meV_per_atom": 9, "magnetic_order": "none"}, "run_times": {"this_property": ["Our DFT code, r²SCAN single point with Bader charges (16 atoms, 120 k-points): 46 s on 4 vCPUs (AMD EPYC)."]}}